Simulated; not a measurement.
{"property": "segregation of a dopant, solute or vacancy to a planar fault", "host": "Si", "host_structure": "diamond-cubic", "fault": "extrinsic stacking fault on (1 1 1)", "guest": "Pb on a site of Si, neutral", "series": ["Guests on sites of Si at the extrinsic stacking fault on (1 1 1) in diamond-cubic Si"], "definition": "A segregation energy is that of the cell with the guest at a site, less that with it at the reference, 14.5 Å from the fault's middle. A negative one means that the fault binds the guest. The record is for this charge alone, which needn't be the stable one.", "method": "r²SCAN in VASP 6.6.1, with plane waves and PAW, in a fixed periodic cell of 240 sites, in which the faults lie 31 Å apart and the guest 13.3 Å from its images. The learned potential PET-MAD, which knows no charge, relaxed 24 starts, with the guest or its neighbours pushed off each site. r²SCAN relaxed every atom, from each ideal site, shaken and without symmetry. It took the PAW files Si and Pb_d, and our own optimiser moved the atoms. Any Bader charges are critic2's, on VASP's grid, and any moments are within the PAW spheres. The plane waves had a cutoff of 350 eV, with Gaussian smearing of 0.01 eV, and energies are taken to zero width. The k-mesh was 2×2×1, shifted off Γ. Each final structure was run with and without spin, unless it had closed shells and a gap of over 0.4 eV, and the lower state kept. HSE06 and PBEsol repeated the main sites as single points on r²SCAN's structures, at 350 and 350 eV. The structures were scaled by 0.999 for PBEsol, which brings the pure host to that functional's own volume. HSE06 began from r²SCAN's spin, at the one k-point (¼, ¼, ¼) and with a coarser grid for the orbitals, and its energies add r²SCAN's change from those to its own mesh and grid. There is no spin–orbit coupling, and no vibration or temperature. Neighbours are listed out to 2.87 Å, or to 1.22 times the nearest one's distance if that is more. The clean fault's and the perfect crystal's values are from smaller cells, with their own meshes and cutoffs.", "known_errors": "No segregation energy has been checked against a measurement. Wider or longer cells moved ten guests' energies by 0.003 eV (3%) on average, and at most by 0.019. A search with about three times the starts, and harder shakes, changed one of 32 cases drawn at random by over 0.01 eV: an interstitial H, by 0.08. None of those guests had a lone pair. Any checks and tests that are quoted were made in another program, our DFT code, on like cells. On 33 cases in semiconductors, the two programs' segregation energies differed on average by 0.005 eV (2%) in r²SCAN and 0.004 (2%) in HSE06, and at most by 0.04 of 1.5 eV.", "segregation_energy_on_the_site_nearest_the_fault's_middle_eV": {"r2SCAN": -0.007, "HSE06": -0.004, "PBEsol": -0.003}, "agreement": "Every method is within 0.01 of zero.", "lowest_site_near_the_fault": {"height_ang": -4.34, "segregation_energy_eV": {"r2SCAN": -0.076, "HSE06": -0.068, "PBEsol": -0.068}}, "sites": [{"height_ang": -1.18, "segregation_energy_eV": {"r2SCAN": -0.007, "HSE06": -0.004, "PBEsol": -0.003}, "r2SCAN": {"without_the_guest": {"stacking": "cubic", "neighbours_ang": "4 Si at 2.355"}, "neighbours_ang": "1 Si at 2.569, 3 Si at 2.579", "move_off_the_site_ang": 0.0, "bader_charge_e": -0.1, "gap_on_a_mesh_that_misses_the_band_edges_eV": 0.91}}, {"height_ang": -1.96, "segregation_energy_eV": {"r2SCAN": -0.074, "HSE06": -0.066, "PBEsol": -0.065}, "r2SCAN": {"without_the_guest": {"stacking": "hexagonal", "neighbours_ang": "3 Si at 2.356, 1 Si at 2.374"}, "neighbours_ang": "3 Si at 2.577, 1 Si at 2.590", "move_off_the_site_ang": 0.01, "bader_charge_e": -0.2, "gap_on_a_mesh_that_misses_the_band_edges_eV": 0.92}}, {"height_ang": -4.34, "segregation_energy_eV": {"r2SCAN": -0.076, "HSE06": -0.068, "PBEsol": -0.068}, "r2SCAN": {"without_the_guest": {"stacking": "hexagonal", "neighbours_ang": "3 Si at 2.357, 1 Si at 2.374"}, "neighbours_ang": "3 Si at 2.577, 1 Si at 2.591", "move_off_the_site_ang": 0.01, "bader_charge_e": -0.2, "gap_on_a_mesh_that_misses_the_band_edges_eV": 0.93}}, {"height_ang": -5.13, "segregation_energy_eV": {"r2SCAN": -0.016}, "r2SCAN": {"without_the_guest": {"stacking": "cubic", "neighbours_ang": "4 Si at 2.356"}, "neighbours_ang": "1 Si at 2.574, 3 Si at 2.580", "move_off_the_site_ang": 0.02, "bader_charge_e": -0.1, "gap_on_a_mesh_that_misses_the_band_edges_eV": 0.92}}, {"height_ang": -13.76, "segregation_energy_eV": {"r2SCAN": -0.001}, "r2SCAN": {"without_the_guest": {"stacking": "cubic", "neighbours_ang": "4 Si at 2.355"}, "neighbours_ang": "4 Si at 2.574", "move_off_the_site_ang": 0.0, "bader_charge_e": -0.2, "gap_on_a_mesh_that_misses_the_band_edges_eV": 0.96}}, {"height_ang": 14.54, "role": "the reference", "stands_at_eV": 0.0, "r2SCAN": {"without_the_guest": {"stacking": "cubic", "neighbours_ang": "4 Si at 2.355"}, "neighbours_ang": "4 Si at 2.575", "move_off_the_site_ang": 0.0, "bader_charge_e": -0.2, "gap_on_a_mesh_that_misses_the_band_edges_eV": 0.96}}], "change_in_the_fault's_energy_for_each_percent_of_those_sites_mJ_per_m2": {"about": "It's an estimate for dilute guests spread at random, with no segregation. One part sums the energies on the 8 atomic planes of Si nearest the fault, and is uncertain by about 0.5, from the reference alone. The other is from the fault's own stress, as each per cent changes the lattice by +0.235%, taken as alike along all axes.", "r2SCAN": -1.2, "its_parts": {"from_the_sites": -4.3, "from_the_lattice": 3.1}}, "relaxation_volume_at_the_reference_from_the_cell's_pressure_r2SCAN_ang3": 14.2, "clean_fault_r2SCAN": {"energy_mJ_per_m2": 42.3, "expansion_along_the_normal_ang": 0.036, "volume_for_each_site_ang3": 20.15}, "perfect_crystal_r2SCAN": {"space_group": "Fd-3m (227)", "unstrained_cell_to_which_the_indices_refer": {"a_ang": 5.44, "b_ang": 5.44, "c_ang": 5.44, "alpha": 90.0, "beta": 90.0, "gamma": 90.0}, "bulk_modulus_at_fixed_shape_and_sites_GPa": 98, "unstrained_gap_on_its_own_denser_mesh_eV": 0.78}, "structures_r2SCAN": {"about": "The atoms are those nearest the guest, in Å from it, with z along the fault's normal.", "cell_ang": [[11.54, -6.663, 0.0], [0.0, 13.325, 0.0], [0.0, 0.0, 31.444]], "at_a_height_of_-1.18_ang": ["Pb 0.000 0.000 0.000", "Si 0.000 0.001 2.569", "Si -2.102 -1.214 -0.870", "Si 2.103 -1.214 -0.870", "Si 0.000 2.428 -0.870", "Si 1.946 3.378 -0.007", "Si -1.952 -3.374 -0.007", "Si 1.952 -3.374 -0.007", "Si -1.946 3.377 -0.007", "Si 3.899 -0.004 -0.007", "Si -3.899 -0.004 -0.008", "Si 0.001 -2.251 3.185", "Si 1.950 1.125 3.186", "Si -1.949 1.126 3.186", "Si -1.952 -1.126 -3.214", "Si 1.951 -1.127 -3.214", "Si -0.001 2.253 -3.214", "Si 0.000 -0.001 -3.934"], "at_the_reference": ["Pb 0.000 0.000 0.000", "Si 2.100 1.212 -0.863", "Si 0.000 -2.425 -0.863", "Si -2.100 1.213 -0.862", "Si 0.000 0.000 2.577", "Si 1.953 3.374 -0.004", "Si 3.898 0.004 -0.004", "Si -1.945 -3.378 -0.004", "Si 1.946 -3.377 -0.004", "Si -3.898 0.004 -0.004", "Si -1.952 3.374 -0.004", "Si -1.949 -1.125 3.190", "Si 1.950 -1.125 3.190", "Si 0.000 2.251 3.190", "Si -1.953 1.127 -3.190", "Si 1.954 1.127 -3.190", "Si 0.000 -2.256 -3.190"]}, "run_times": ["r²SCAN relaxation of the perfect crystal, in VASP (2 atoms): 40 s on 16 vCPUs (AMD EPYC).", "r²SCAN relaxation of a fault, with single points of it and of the perfect crystal, in VASP (20 atoms): 206 s on 32 vCPUs (AMD EPYC).", "a search of a guest's sites and forms on the learned potential PET-MAD (240 atoms): 86 s on 16 vCPUs (AMD EPYC).", "r²SCAN runs of the wide cell without a guest, in VASP, 2 runs (240 atoms): 721 to 2,368 s each on 32 vCPUs (AMD EPYC).", "r²SCAN relaxation and single point of a guest at one site, in VASP, 6 runs (240 atoms): 1,561 to 2,717 s each on 32 vCPUs (AMD EPYC).", "HSE06 single points on r²SCAN's structures, in VASP, 4 runs (240 atoms): 1,730 to 2,941 s each on 32 vCPUs (AMD EPYC).", "PBEsol search for the perfect crystal's volume, in VASP (2 atoms): 10 s on 16 vCPUs (Intel Xeon).", "PBEsol single points on r²SCAN's structures, in VASP, 4 runs (240 atoms): 250 to 412 s each on 32 vCPUs (AMD EPYC)."]}